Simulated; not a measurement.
{"formula": "AcHSe", "space_group": "P6_3/mmc", "property": "orbital make-up of the electronic states", "method": {"name": "r²SCAN, with Löwdin's projections of the states", "program": "our DFT code", "known_error": "In our tests on 61 crystals, our DFT code and VASP agreed within 0.05 eV on a centre and 1 point on a share nine times in ten, but another choice of orbitals often changes a share by 10 to 60% of itself, and typically moves a centre by 0.1 eV, or by 0.3 for an early metal's d and 0.7 for a metal's p."}, "notes": ["Our DFT code projects the states on free atoms' orbitals, made orthogonal by Löwdin's method, and our own script averages over energy, so counts and shares are approximate.", "A shell's centre is the mean energy of the middle 80% of its filled states, over all its element's atoms, and its marks are the means around their 10% and 90% points. Its count includes its share of the bonds, so a formally empty shell has one too.", "Energies are from the valence-band top, and states are counted down to −12 eV, or −17 for Ac 6d and Se 4p. A shell may have gaps between its marks, so its centre is a mean and needn't be a level. Weight in a distant band can pull a mark far out, and the centre too.", "The shares of the highest filled and the lowest empty state are means over any states that are degenerate with them. Those within 0.3 eV can differ, since a flatter band nearby can outweigh that state.", "The rest of the states lies in shells that aren't named, such as most elements' outer s, or in no orbital, as between the atoms. Most metals' empty p shells aren't projected on, so their neighbours' counts and shares take in part of that weight.", "The d shell of Ac is wide enough to take in part of the neighbours' states, so its weight in the filled states can be too high.", "The f shell of Ac is empty in the free atom, so its count is mixed in from other states, and its weight in the filled states depends much on the projection.", "r²SCAN puts the empty f levels of Ac too low, so their share of the lowest empty states can be too high.", "These states are calculated without spin–orbit coupling, which would split Se 4p.", "The remaining notes are on the crystal's structure and ground state.", "The gap in r²SCAN is typically 20 to 30% too narrow, by our tests."], "caution": "The crystal's structure or ground state is in some doubt; see the notes after the results.", "structure": {"cell": {"a": 4.299, "c": 8.3}, "sites": [["Ac", "2c", "1/3", "2/3", 0.25], ["H", "2d", "1/3", "2/3", 0.75], ["Se", "2a", 0, 0, 0]], "relaxed_in": "r²SCAN", "starting_structure": "a guess, made by putting other elements into another crystal's structure, and relaxing or resizing it with learned potentials"}, "values": {"filled_shells": {"Ac 6d": {"electrons_per_atom": 1.8, "centre_eV": null, "lower_mark_eV": null, "upper_mark_eV": -0.4}, "Ac 5f": {"electrons_per_atom": 0.4, "centre_eV": -1.3, "lower_mark_eV": -8.1, "upper_mark_eV": -0.2}, "H 1s": {"electrons_per_atom": 1.1, "centre_eV": -1.29, "lower_mark_eV": -2.8, "upper_mark_eV": -0.2}, "Se 4p": {"electrons_per_atom": 4.5, "centre_eV": -1.1, "lower_mark_eV": -2.5, "upper_mark_eV": -0.3}}, "shares_within_0.3_eV_of_the_valence_band_top_percent": {"Se 4p": 44, "H 1s": 28, "Ac 6d": 16, "Ac 5f": 9, "the rest": 3}, "shares_within_0.3_eV_of_the_conduction_band_bottom_percent": {"Ac 6d": 68, "Ac 5f": 17, "Se 4p": 3, "H 1s": 2, "the rest": 11}, "shares_of_the_highest_filled_state_percent": {"Se 4p": 48, "H 1s": 28, "Ac 5f": 20, "Ac 6d": 2, "the rest": 1}, "shares_of_the_lowest_empty_state_percent": {"Ac 6d": 71, "Ac 5f": 16, "H 1s": 1, "the rest": 11}}, "ground_state": {"method": "r²SCAN", "program": "our DFT code", "energy_above_hull_meV_per_atom": 0, "magnetic_order": "none"}, "notes_on_the_results": {"notes": ["Part of Ac 6d lies far down, among the s bands, which pull its lower mark down to −9.9 eV, and can pull its centre too, which comes out at −2.10 eV, so neither is given as a value.", "The remaining notes are on the crystal's structure and ground state.", "Learned potentials relaxed some other structures of this formula and put them higher, and DFT didn't calculate them, so one may still be lower."]}, "run_times": {"this_property": ["Our DFT code, r²SCAN single point with density of states (6 atoms, 147 k-points, 1,575-point k-mesh for the density of states): 37 s on 4 vCPUs (Intel Xeon)."]}}